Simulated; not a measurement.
{"material": "P2₁/c Ca₃WO₆(010) on Cmc2₁ Bi₂SiO₅(110)", "family": "junctions of semiconductors and insulators", "design": {"substrate": "Bi2SiO5", "film": "Ca3WO6", "fit": 1}, "method": "One abrupt interface between two stoichiometric slabs in vacuum, at 0 K, with the film strained to the substrate. Indices are on the axes of each space group's standard setting. Each crystal was relaxed beforehand in r²SCAN+rVV10 in VASP. The learned potential PET-MAD ranked its faces and endings, and with D3 chose the arrangement, and but for magnetic metals and some other magnets set the film's thinning and inner displacements and each slab's far face, which DFT holds as they are. r²SCAN+rVV10 in our DFT code (PAW, 480 eV, dipole correction) relaxed up to 6 Å on each side of the interface, and the same atoms of each slab alone, for up to three pairs of endings. The values are those of the pair with the highest work of separation less the cost of its two cuts, which is the potential's less what the bare slabs gain in DFT. Band edges are those of the unstrained bulk crystals in HSE06, plus any spin–orbit shift, lined up by the atoms' potentials in each slab's middle, and followed to the interface along any field there. The spin–orbit shifts of Bi₂SiO₅ are HSE06's own, on that build. They're how far the whole zone's edges move, against the mean potential, when the coupling is turned on. The spin–orbit shifts of Ca₃WO₆ are from r²SCAN in VASP.", "check_against_measurements": {"summary": "The valence offsets were compared with published measurements on 103 pairs, whatever face was measured, and the conduction offsets on 40, many of them derived from measured gaps. They were 0.91 and 0.93 eV off (root mean square). Half of the valence offsets were within 0.38 eV, but 19 missed by over 1 eV, and the worst by 3.9 eV. Sorted afterwards, those with a face that is said to be made neutral by a partly filled plane, or with a warning of a field, did no better than predicting no change, and those with a gap of over 6 eV were about 1.2 eV off. The work and the dipole are unchecked. About a fifth of the library was added after this comparison: most of its magnets, ordered alloys and semimetals, every crystal of over 24 atoms, and those with Pr, Nd or a noble gas.", "properties": {"valence offset": {"bar": "missed, with a mean error in a change of 0.92 eV, against a bar of 0.35 and 1.76 for predicting no change", "least_change_taken_as_resolved": "0.95 eV"}, "conduction offset": {"bar": "missed, with a mean error in a change of 0.70 eV, against a bar of 0.35 and 1.42 for predicting no change", "least_change_taken_as_resolved": "0.95 eV"}}}, "known_limit": "Our DFT code often warns that a k-mesh, which is shifted off Γ, lacks the crystal's symmetry. For 107 bulk crystals with that warning, the HSE06 gaps were within 0.1 eV of VASP's. Its effect on the slabs is untested.", "warnings": ["Nothing tests how far the two crystals would react in time, or whether this interface could be grown. Other faces, endings or oxygen contents can give very different values."], "caution": "Some of these results are doubtful; see the notes after them.", "substrate": {"formula": "Bi2SiO5", "space_group": "Cmc2_1", "lattice_lengths_A": [15.134, 5.467, 5.31], "face": "(110)", "cells_in_the_ending": 1, "outer_planes_before_relaxing": "BiO, O₃ at 1.0 Å, Si at 1.4 Å, Bi at 1.7 Å", "on_the_relaxed_bare_face": "each element's outermost atom lies at a depth of 0.0 Å for Bi, 0.5 Å for O and 1.8 Å for Si", "hse06_gap_eV": 3.65, "r2scan_rvv10_gap_without_spin_orbit_coupling_eV": 3.26, "spin_orbit_coupling_included": true, "bare_ionisation_energy_eV": 5.96, "bare_electron_affinity_eV": 2.31}, "film": {"formula": "Ca3WO6", "space_group": "P2_1/c", "lattice_lengths_A": [5.518, 5.811, 9.664], "face": "(010)", "cells_in_the_ending": 1, "outer_planes_before_relaxing": "O₂, CaO at 1.0 Å, CaW at 1.3 Å, CaO at 1.6 Å", "on_the_relaxed_bare_face": "each element's outermost atom lies at a depth of 0.0 Å for O, 0.6 Å for Ca and 1.1 Å for W", "note": "The lattice lengths are the unstrained crystal's, and the bare levels the strained film's.", "hse06_gap_eV": 4.62, "r2scan_rvv10_gap_without_spin_orbit_coupling_eV": 3.63, "spin_orbit_coupling_included": true, "bare_ionisation_energy_eV": 7.35, "bare_electron_affinity_eV": 2.73}, "fit": "1 cell of Ca₃WO₆(010) on 1 of Bi₂SiO₅(110), with [100] along [001], in 42.7 Å² and 134 atoms; the film is strained by +1.0% and −3.8% in the plane and +1.3% along its normal", "values": {"valence_offset_eV": -0.74, "conduction_offset_eV": 0.23, "work_of_separation_J_per_m2": 1.33, "shortest_distance_across_A": 2.16, "interface_dipole_eV": 0.66, "alignment": "straddling (type I), with the lower conduction edge in Bi₂SiO₅ and the higher valence edge in Bi₂SiO₅"}, "standard_errors": {}, "definitions": {"valence_offset_eV": "The film's valence edge less the substrate's.", "conduction_offset_eV": "The film's conduction edge less the substrate's.", "work_of_separation_J_per_m2": "The energy to part the interface into two relaxed slabs, with the film still strained.", "shortest_distance_across_A": "The shortest distance between an atom of the substrate and one of the film.", "interface_dipole_eV": "How far joining raises the film's levels against the substrate's, from where a common vacuum level puts them."}, "search": ["the learned potential PET-MAD, with D3's dispersion, relaxed 64 placings of 2 pairs of endings, and has a work of separation of 1.32 J/m² for this one", "Bi₂SiO₅ ends, before relaxing and in one cell of its face, in BiO, O₃ at 1.0 Å, Si at 1.4 Å, Bi at 1.7 Å", "Ca₃WO₆ ends, before relaxing and in one cell of its face, in O₂, CaO at 1.0 Å, CaW at 1.3 Å, CaO at 1.6 Å"], "other_endings": ["in the same DFT with Ca₃WO₆ ending in O, O at 0.6 Å, CaO at 1.3 Å, CaW at 1.6 Å (the cut goes through a plane of O₂, and leaves it partly filled, with O), which ranks 0.15 J/m² behind: valence offset +0.12 eV, conduction offset +1.09 eV, dipole +1.56 eV and work of separation 1.27 J/m², with a bare ionisation energy of 7.39 eV for Ca₃WO₆ and O–Bi nearest across (its joined cell's furthest atom, of Ca, moved 2.16 Å; less sure, for a rearranged joined cell and the start of a reaction or of mixing)"], "bonding": "shortest distance across 2.16 Å (O–Bi, the film's atom first); contacts within 1.17 times their covalent radii and 0.7 Å of both atoms' shortest: O–Bi 4.7 per nm² at 2.16–2.19 Å, Ca–O 2.3 per nm² at 2.26 Å, W–O 2.3 per nm² at 2.31 Å", "structure": {"cell_A": [[5.31, 0.0, 0.0], [0.0, 8.046, 0.0], [0.0, 0.0, 53.76]], "symbols": "Bi O O O O Si Bi O O Bi Si O O O O Bi Bi O O O O Si Bi O O Bi Si O O O O Bi Bi O O O O Si Bi O O Bi Si O O O O Bi Bi O O O O Si Bi O O Bi Si O O O O Bi O O Ca O Ca W O Ca O O O O Ca O Ca W O Ca O O O O Ca O Ca W O Ca O O O O Ca O Ca W O Ca O O O O Ca O Ca W O Ca O O O O Ca O Ca W O Ca O O O O Ca O Ca W O Ca O O", "substrate_atoms": 64, "positions_from_the_learned_potential_A": [[4.85, 4.35, 6.58], [3.32, 5.76, 7.07], [3.7, 2.76, 7.17], [0.66, 3.65, 8.19], [3.2, 0.24, 8.2], [3.05, 6.72, 8.35], [5.04, 1.54, 8.37], [1.51, 6.43, 8.91], [4.14, 6.16, 9.47], [2.44, 3.78, 9.7], [0.35, 6.21, 10.09], [0.7, 4.8, 10.77], [4.1, 2.15, 10.19], [1.43, 2.04, 10.38], [0.42, 7.44, 11.11], [2.65, 0.34, 11.26], [5.3, 2.79, 11.93], [3.05, 3.94, 12.0], [4.11, 1.1, 12.82], [1.45, 1.06, 12.91], [3.05, 6.56, 12.95], [2.94, 4.98, 13.23], [0.02, 7.51, 13.57], [1.52, 4.69, 14.03], [4.18, 4.6, 14.28], [2.68, 1.78, 14.74], [0.28, 4.31, 15.07], [0.39, 2.73, 15.36], [4.11, 0.18, 15.39], [1.45, 0.14, 15.49], [0.39, 5.34, 16.3], [2.68, 6.47, 16.43], [0.02, 0.96, 17.02], [3.05, 2.09, 17.15], [4.11, 7.29, 17.96], [1.45, 7.25, 18.06], [3.05, 4.7, 18.09], [2.94, 3.12, 18.37], [0.02, 5.65, 18.71], [1.52, 2.83, 19.17], [4.18, 2.74, 19.42], [2.68, 7.97, 19.88], [0.28, 2.45, 20.22], [0.39, 0.87, 20.5], [4.11, 6.37, 20.53], [1.45, 6.33, 20.63], [0.39, 3.48, 21.44], [2.65, 4.66, 21.62], [0.02, 7.12, 22.17], [3.02, 0.18, 22.32], [4.1, 5.47, 23.1], [1.42, 5.45, 23.2], [2.96, 2.74, 23.37], [2.9, 1.15, 23.57], [0.03, 3.91, 23.89], [1.48, 0.85, 24.41], [4.15, 0.78, 24.66], [2.62, 6.15, 25.38], [0.25, 0.63, 25.52], [0.44, 7.2, 26.11], [4.05, 4.49, 25.68], [1.34, 4.5, 25.8], [0.38, 1.73, 26.72], [2.68, 2.89, 25.97], [1.71, 6.21, 47.18], [1.11, 1.96, 47.12], [2.12, 4.17, 46.5], [4.39, 0.36, 46.64], [4.93, 6.18, 46.54], [4.98, 2.0, 46.01], [5.16, 3.92, 46.09], [2.21, 0.03, 46.13], [3.22, 2.41, 45.43], [3.21, 5.58, 44.89], [0.41, 1.58, 44.42], [0.66, 6.47, 44.37], [4.82, 4.32, 43.69], [2.84, 7.95, 43.73], [2.34, 2.1, 43.33], [2.25, 6.16, 43.39], [1.69, 4.32, 43.06], [5.0, 8.0, 42.89], [3.81, 5.8, 42.29], [4.06, 2.72, 42.02], [1.4, 6.75, 41.72], [1.19, 1.74, 41.41], [2.39, 4.12, 40.79], [4.33, 0.34, 40.71], [4.93, 6.17, 40.4], [4.93, 2.15, 40.4], [0.23, 3.95, 40.08], [2.17, 0.18, 40.01], [3.37, 2.55, 39.39], [3.15, 5.6, 39.08], [0.5, 1.57, 38.78], [0.71, 6.57, 38.46], [4.82, 4.2, 37.84], [2.88, 7.97, 37.77], [2.28, 2.15, 37.46], [2.28, 6.17, 37.46], [1.67, 4.37, 37.14], [5.04, 0.1, 37.06], [3.84, 5.76, 36.44], [4.06, 2.72, 36.13], [1.4, 6.75, 35.83], [1.19, 1.74, 35.52], [2.39, 4.12, 34.9], [4.33, 0.34, 34.82], [4.93, 6.17, 34.51], [4.93, 2.15, 34.51], [0.23, 3.95, 34.2], [2.17, 0.18, 34.12], [3.37, 2.55, 33.5], [3.15, 5.6, 33.19], [0.49, 1.52, 32.91], [0.7, 6.55, 32.58], [4.84, 4.28, 31.98], [2.85, 7.98, 31.83], [2.22, 2.16, 31.62], [2.28, 6.18, 31.57], [1.71, 4.35, 31.28], [5.02, 7.99, 31.08], [3.82, 5.8, 30.51], [4.16, 2.59, 30.47], [1.33, 6.64, 29.94], [1.16, 1.64, 29.69], [2.37, 4.49, 29.06], [4.47, 0.34, 28.75], [5.03, 6.1, 27.95], [4.92, 2.21, 28.85], [0.23, 3.89, 28.46], [2.25, 0.13, 28.41], [3.18, 2.58, 28.05], [2.82, 6.17, 27.55]], "relaxed_positions_A": [[4.85, 4.35, 6.58], [3.32, 5.76, 7.07], [3.7, 2.76, 7.17], [0.66, 3.65, 8.19], [3.2, 0.24, 8.2], [3.05, 6.72, 8.35], [5.04, 1.54, 8.37], [1.51, 6.43, 8.91], [4.14, 6.16, 9.47], [2.44, 3.78, 9.7], [0.35, 6.21, 10.09], [0.7, 4.8, 10.77], [4.1, 2.15, 10.19], [1.43, 2.04, 10.38], [0.42, 7.44, 11.11], [2.65, 0.34, 11.26], [5.3, 2.79, 11.93], [3.05, 3.94, 12.0], [4.11, 1.1, 12.82], [1.45, 1.06, 12.91], [3.05, 6.56, 12.95], [2.94, 4.98, 13.23], [0.02, 7.51, 13.57], [1.52, 4.69, 14.03], [4.18, 4.6, 14.28], [2.68, 1.78, 14.74], [0.28, 4.31, 15.07], [0.39, 2.73, 15.36], [4.11, 0.18, 15.39], [1.45, 0.14, 15.49], [0.39, 5.34, 16.3], [2.68, 6.47, 16.43], [0.02, 0.96, 17.02], [3.05, 2.09, 17.15], [4.11, 7.29, 17.96], [1.45, 7.25, 18.06], [3.05, 4.7, 18.09], [2.94, 3.12, 18.37], [0.02, 5.65, 18.71], [1.52, 2.83, 19.17], [4.18, 2.74, 19.42], [2.68, 7.97, 19.88], [0.28, 2.45, 20.22], [0.39, 0.87, 20.5], [4.11, 6.37, 20.53], [1.45, 6.33, 20.63], [0.38, 3.49, 21.44], [2.67, 4.68, 21.61], [0.03, 7.13, 22.17], [3.0, 0.18, 22.3], [4.11, 5.46, 23.1], [1.43, 5.45, 23.21], [2.96, 2.75, 23.36], [2.9, 1.15, 23.55], [0.04, 3.9, 23.86], [1.49, 0.86, 24.4], [4.16, 0.78, 24.61], [2.63, 6.13, 25.36], [0.25, 0.62, 25.49], [0.42, 7.18, 26.06], [4.06, 4.49, 25.68], [1.37, 4.48, 25.79], [0.36, 1.72, 26.7], [2.72, 2.88, 25.96], [1.71, 6.2, 47.18], [1.11, 1.95, 47.12], [2.12, 4.16, 46.49], [4.38, 0.35, 46.64], [4.92, 6.17, 46.54], [4.98, 1.99, 46.01], [5.16, 3.91, 46.09], [2.2, 0.02, 46.13], [3.22, 2.4, 45.43], [3.21, 5.57, 44.89], [0.4, 1.57, 44.42], [0.66, 6.46, 44.37], [4.82, 4.32, 43.69], [2.84, 7.94, 43.73], [2.34, 2.09, 43.33], [2.25, 6.15, 43.39], [1.69, 4.32, 43.06], [4.99, 7.99, 42.89], [3.81, 5.79, 42.29], [4.05, 2.71, 42.02], [1.4, 6.74, 41.72], [1.18, 1.73, 41.41], [2.38, 4.11, 40.79], [4.32, 0.33, 40.71], [4.93, 6.16, 40.4], [4.93, 2.14, 40.4], [0.22, 3.94, 40.08], [2.16, 0.17, 40.01], [3.36, 2.55, 39.39], [3.15, 5.59, 39.08], [0.49, 1.56, 38.78], [0.71, 6.57, 38.46], [4.82, 4.19, 37.84], [2.88, 7.97, 37.77], [2.27, 2.14, 37.45], [2.27, 6.16, 37.45], [1.67, 4.36, 37.14], [5.04, 0.09, 37.06], [3.83, 5.75, 36.44], [4.05, 2.71, 36.13], [1.4, 6.74, 35.83], [1.18, 1.73, 35.52], [2.38, 4.11, 34.9], [4.32, 0.33, 34.82], [4.93, 6.16, 34.51], [4.93, 2.14, 34.51], [0.22, 3.94, 34.19], [2.16, 0.17, 34.12], [3.36, 2.55, 33.5], [3.15, 5.59, 33.19], [0.49, 1.51, 32.91], [0.69, 6.54, 32.57], [4.84, 4.27, 31.97], [2.85, 7.97, 31.83], [2.22, 2.15, 31.61], [2.28, 6.17, 31.57], [1.7, 4.33, 31.28], [5.02, 7.97, 31.07], [3.82, 5.79, 30.51], [4.16, 2.58, 30.45], [1.33, 6.63, 29.94], [1.16, 1.63, 29.68], [2.37, 4.48, 29.07], [4.47, 0.32, 28.74], [5.04, 6.07, 27.9], [4.92, 2.2, 28.83], [0.24, 3.88, 28.45], [2.26, 0.11, 28.4], [3.17, 2.57, 28.05], [2.8, 6.16, 27.54]], "largest_force_eV_per_A": 0.021}, "notes_on_the_results": {"warnings": ["The comparison with measurements had no search of the whole zone, and took every spin–orbit shift from r²SCAN, so it doesn't test how the edges of Bi₂SiO₅ are found here."]}, "run_times": ["structure search with the learned potential PET-MAD and D3 (134 atoms): 719 s on 16 vCPUs (Intel Xeon).", "r²SCAN+rVV10 potentials and edges of a bulk crystal in our DFT code, 2 runs (16 to 20 atoms): 6 to 10 s each on 16 vCPUs (AMD EPYC, Intel Xeon).", "HSE06 band edges of a bulk crystal in our DFT code (16 atoms): 21 s on 16 vCPUs (AMD EPYC).", "HSE06 band edges of a bulk crystal in our DFT code (20 atoms): 14 s on 60 vCPUs (Intel Xeon).", "r²SCAN+rVV10 relaxation of a slab in our DFT code, 5 runs (64 to 134 atoms): 44 to 401 s each on 16 vCPUs (AMD EPYC, Intel Xeon).", "r²SCAN+rVV10 single point of a slab in our DFT code, 5 runs (64 to 134 atoms): 38 to 337 s each on 16 vCPUs (AMD EPYC, Intel Xeon).", "HSE06 band edges of Bi₂SiO₅, at listed points and over the zone, in our DFT code (16 atoms): 19 s on 16 vCPUs (AMD EPYC).", "HSE06 band edges of Bi₂SiO₅ over the zone, without and with spin–orbit coupling, each started from r²SCAN, in our DFT code (16 atoms): 125 s on 16 vCPUs (Intel Xeon).", "HSE06 band edges of Ca₃WO₆, at listed points and over the zone, in our DFT code (20 atoms): 19 s on 16 vCPUs (Intel Xeon)."]}